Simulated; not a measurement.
{"material": "P2/c YTaO₄(010) on P-3m1 Pr₂O₂S(0001)", "family": "junctions of semiconductors and insulators", "design": {"substrate": "Pr2O2S", "film": "YTaO4", "fit": 1}, "method": "One abrupt interface between two stoichiometric slabs in vacuum, at 0 K, with the film strained to the substrate. Indices are on the axes of each space group's standard setting. Each crystal was relaxed beforehand in r²SCAN+rVV10 in VASP. The learned potential PET-MAD ranked its faces and endings, and with D3 chose the arrangement, and but for magnetic metals and some other magnets set the film's thinning and inner displacements and each slab's far face, which DFT holds as they are. r²SCAN+rVV10 in our DFT code (PAW, 480 eV, dipole correction) relaxed up to 6 Å on each side of the interface, and the same atoms of each slab alone, for up to three pairs of endings. The values are those of the pair with the highest work of separation less the cost of its two cuts, which is the potential's less what the bare slabs gain in DFT. Band edges are those of the unstrained bulk crystals in HSE06, plus any spin–orbit shift from r²SCAN in VASP, lined up by the atoms' potentials in each slab's middle, and followed to the interface along any field there.", "check_against_measurements": {"summary": "The valence offsets were compared with published measurements on 103 pairs, whatever face was measured, and the conduction offsets on 40, many of them derived from measured gaps. They were 0.91 and 0.93 eV off (root mean square). Half of the valence offsets were within 0.38 eV, but 19 missed by over 1 eV, and the worst by 3.9 eV. Sorted afterwards, those with a face that is said to be made neutral by a partly filled plane, or with a warning of a field, did no better than predicting no change, and those with a gap of over 6 eV were about 1.2 eV off. The work and the dipole are unchecked. About a fifth of the library was added after this comparison: most of its magnets, ordered alloys and semimetals, every crystal of over 24 atoms, and those with Pr, Nd or a noble gas.", "properties": {"valence offset": {"bar": "missed, with a mean error in a change of 0.92 eV, against a bar of 0.35 and 1.76 for predicting no change", "least_change_taken_as_resolved": "0.95 eV"}, "conduction offset": {"bar": "missed, with a mean error in a change of 0.70 eV, against a bar of 0.35 and 1.42 for predicting no change", "least_change_taken_as_resolved": "0.95 eV"}}}, "warnings": ["The 4f electrons of Pr are held in the core, as for a trivalent atom, by pslibrary's PAW files with an added f projector that was set by agreement with VASP.", "In real Pr₂O₂S, 4f levels can lie inside this gap, which may then be narrower by over 1 eV, with a higher valence edge, and neither code has them.", "Nothing tests how far the two crystals would react in time, or whether this interface could be grown. Other faces, endings or oxygen contents can give very different values."], "substrate": {"formula": "Pr2O2S", "space_group": "P-3m1", "lattice_lengths_A": [3.997, 3.997, 6.865], "face": "(0001)", "cells_in_the_ending": 1, "outer_planes_before_relaxing": "O, Pr at 0.6 Å, S at 2.5 Å", "on_the_relaxed_bare_face": "each element's outermost atom lies at a depth of 0.0 Å for O, 0.6 Å for Pr and 2.5 Å for S", "hse06_gap_eV": 3.88, "r2scan_rvv10_gap_without_spin_orbit_coupling_eV": 3.16, "spin_orbit_coupling_included": true, "bare_ionisation_energy_eV": 5.63, "bare_electron_affinity_eV": 1.75}, "film": {"formula": "YTaO4", "space_group": "P2/c", "lattice_lengths_A": [5.108, 5.432, 5.293], "face": "(010)", "cells_in_the_ending": 1, "outer_planes_before_relaxing": "O₂, Y at 0.8 Å, Ta at 1.2 Å, O₂ at 1.9 Å", "on_the_relaxed_bare_face": "each element's outermost atom lies at a depth of 0.0 Å for O, 1.0 Å for Y and 1.1 Å for Ta", "note": "The lattice lengths are the unstrained crystal's, and the bare levels the strained film's.", "hse06_gap_eV": 5.63, "r2scan_rvv10_gap_without_spin_orbit_coupling_eV": 4.56, "spin_orbit_coupling_included": true, "bare_ionisation_energy_eV": 8.77, "bare_electron_affinity_eV": 3.14}, "fit": "2 cells of YTaO₄(010) on 4 of Pr₂O₂S(0001), with [101] along [1-100], in 55.3 Å² and 156 atoms; the film is strained by +3.9% and −0.8% in the plane and −1.4% along its normal", "values": {"valence_offset_eV": -2.3, "conduction_offset_eV": -0.55, "work_of_separation_J_per_m2": 1.18, "shortest_distance_across_A": 2.3, "interface_dipole_eV": 0.84, "alignment": "staggered (type II), with the lower conduction edge in YTaO₄ and the higher valence edge in Pr₂O₂S"}, "standard_errors": {}, "definitions": {"valence_offset_eV": "The film's valence edge less the substrate's.", "conduction_offset_eV": "The film's conduction edge less the substrate's.", "work_of_separation_J_per_m2": "The energy to part the interface into two relaxed slabs, with the film still strained.", "shortest_distance_across_A": "The shortest distance between an atom of the substrate and one of the film.", "interface_dipole_eV": "How far joining raises the film's levels against the substrate's, from where a common vacuum level puts them."}, "search": ["the learned potential PET-MAD, with D3's dispersion, relaxed 32 placings, and has a work of separation of 1.20 J/m² for this one", "Pr₂O₂S ends, before relaxing and in one cell of its face, in O, Pr at 0.6 Å, S at 2.5 Å", "YTaO₄ ends, before relaxing and in one cell of its face, in O₂, Y at 0.8 Å, Ta at 1.2 Å, O₂ at 1.9 Å", "the potential has no spin, and was given La in place of Pr"], "other_endings": [], "bonding": "shortest distance across 2.30 Å (Y–O, the film's atom first); contacts within 1.17 times their covalent radii and 0.7 Å of both atoms' shortest: Y–O 3.6 per nm² at 2.30–2.31 Å, O–Pr 7.2 per nm² at 2.42–2.56 Å", "structure": {"cell_A": [[0.0, 6.923, 0.0], [-7.994, 0.0, 0.0], [0.0, 0.0, 56.0]], "symbols": "O Pr S Pr O O Pr S Pr O O Pr S Pr O O Pr S Pr O O Pr S Pr O O Pr S Pr O O Pr S Pr O O Pr S Pr O O Pr S Pr O O Pr S Pr O O Pr S Pr O O Pr S Pr O O O Y Ta O O O O Ta Y O O O O Y Ta O O O O Ta Y O O O O Y Ta O O O O Ta Y O O O O Y Ta O O O O Ta Y O O O O Y Ta O O O O Ta Y O O O O Y Ta O O O O Ta Y O O O O Y Ta O O O O Ta Y O O O O Y Ta O O O O Ta Y O O", "substrate_atoms": 60, "positions_from_the_learned_potential_A": [[-4.0, 2.3, 7.31], [-2.0, 1.15, 7.9], [-4.0, 0.0, 9.88], [-4.0, 2.31, 11.85], [-2.0, 1.15, 12.5], [-4.0, 2.31, 14.27], [-2.0, 1.15, 14.9], [-4.0, 0.0, 16.82], [-4.0, 2.31, 18.74], [-2.0, 1.15, 19.36], [-4.0, 2.31, 21.14], [-2.0, 1.16, 21.81], [-4.07, 6.9, 23.77], [-3.93, 2.24, 25.82], [-1.84, 1.2, 26.02], [-6.0, 5.77, 7.31], [-4.0, 4.61, 7.9], [-6.0, 3.46, 9.88], [-6.0, 5.77, 11.85], [-4.0, 4.62, 12.5], [-6.0, 5.77, 14.27], [-4.0, 4.62, 14.9], [-6.0, 3.46, 16.82], [-6.0, 5.77, 18.74], [-4.0, 4.62, 19.36], [-6.0, 5.77, 21.14], [-4.0, 4.61, 21.8], [-5.93, 3.44, 23.78], [-6.06, 5.7, 25.82], [-3.96, 4.44, 26.66], [-0.0, 2.3, 7.31], [-6.0, 1.15, 7.9], [-0.0, 0.0, 9.88], [-0.01, 2.31, 11.85], [-6.0, 1.15, 12.5], [-7.99, 2.31, 14.27], [-6.0, 1.15, 14.9], [0.0, 0.0, 16.82], [-7.99, 2.31, 18.74], [-6.0, 1.15, 19.36], [-7.99, 2.31, 21.14], [-6.0, 1.15, 21.8], [-7.94, 0.02, 23.7], [-7.97, 2.4, 25.67], [-6.05, 0.99, 26.68], [-2.0, 5.77, 7.31], [-0.01, 4.61, 7.9], [-2.0, 3.46, 9.88], [-2.0, 5.77, 11.85], [-7.99, 4.62, 12.5], [-2.0, 5.77, 14.27], [-7.99, 4.62, 14.9], [-2.0, 3.46, 16.82], [-2.0, 5.77, 18.74], [-7.99, 4.62, 19.36], [-2.0, 5.77, 21.14], [-0.0, 4.62, 21.81], [-2.06, 3.48, 23.71], [-2.03, 5.85, 25.66], [-0.16, 4.69, 26.06], [-4.96, 4.05, 48.69], [-5.05, 1.12, 48.69], [-1.01, 2.58, 47.72], [-5.01, 2.58, 47.58], [-3.12, 2.57, 46.87], [-6.89, 2.59, 46.86], [-0.87, 4.36, 46.05], [-5.14, 4.26, 46.04], [-7.01, 4.31, 45.38], [-7.01, 0.85, 45.03], [-7.38, 2.92, 44.19], [-6.62, 5.7, 44.19], [-4.61, 3.96, 43.33], [-5.39, 1.21, 43.33], [-1.01, 2.58, 42.48], [-5.0, 2.58, 42.11], [-3.14, 2.54, 41.39], [-6.86, 2.62, 41.39], [-0.87, 4.35, 40.75], [-5.14, 4.27, 40.74], [-7.0, 4.31, 40.02], [-7.0, 0.85, 39.65], [-7.39, 2.94, 38.81], [-6.62, 5.69, 38.8], [-4.61, 3.96, 37.97], [-5.39, 1.21, 37.98], [-1.01, 2.58, 37.13], [-5.0, 2.58, 36.75], [-3.14, 2.54, 36.03], [-6.86, 2.62, 36.04], [-0.87, 4.35, 35.39], [-5.14, 4.27, 35.39], [-7.0, 4.31, 34.67], [-7.0, 0.85, 34.29], [-7.39, 2.94, 33.45], [-6.62, 5.69, 33.45], [-4.62, 3.96, 32.59], [-5.4, 1.2, 32.57], [-1.01, 2.57, 31.77], [-4.98, 2.59, 31.4], [-3.13, 2.5, 30.75], [-6.86, 2.63, 30.69], [-0.97, 4.35, 29.88], [-5.13, 4.26, 29.95], [-7.08, 4.27, 29.32], [-6.83, 0.85, 28.88], [-7.31, 2.9, 28.09], [-6.71, 5.68, 28.16], [-0.96, 0.59, 48.69], [-1.06, 4.58, 48.69], [-5.01, 6.04, 47.72], [-1.01, 6.04, 47.58], [-7.12, 6.03, 46.87], [-2.89, 6.05, 46.86], [-4.87, 0.9, 46.05], [-1.15, 0.8, 46.04], [-3.01, 0.85, 45.38], [-3.01, 4.31, 45.03], [-3.39, 6.39, 44.19], [-2.63, 2.24, 44.19], [-0.62, 0.5, 43.33], [-1.39, 4.67, 43.33], [-5.01, 6.04, 42.48], [-1.01, 6.04, 42.11], [-7.14, 6.01, 41.39], [-2.87, 6.08, 41.39], [-4.86, 0.89, 40.75], [-1.15, 0.81, 40.74], [-3.01, 0.85, 40.02], [-3.01, 4.31, 39.65], [-3.39, 6.4, 38.81], [-2.62, 2.23, 38.8], [-0.62, 0.5, 37.97], [-1.39, 4.67, 37.98], [-5.01, 6.04, 37.13], [-1.01, 6.04, 36.75], [-7.14, 6.01, 36.03], [-2.87, 6.08, 36.04], [-4.86, 0.89, 35.39], [-1.15, 0.81, 35.39], [-3.01, 0.85, 34.67], [-3.01, 4.31, 34.29], [-3.39, 6.4, 33.45], [-2.62, 2.23, 33.45], [-0.63, 0.5, 32.56], [-1.39, 4.66, 32.56], [-5.02, 6.05, 31.78], [-1.02, 6.04, 31.38], [-7.16, 5.94, 30.72], [-2.89, 6.12, 30.7], [-4.86, 0.82, 29.93], [-1.07, 0.88, 29.9], [-2.94, 0.86, 29.31], [-3.18, 4.37, 28.87], [-2.81, 6.42, 28.05], [-3.13, 2.29, 28.13]], "relaxed_positions_A": [[-4.0, 2.3, 7.31], [-2.0, 1.15, 7.9], [-4.0, 0.0, 9.88], [-4.0, 2.31, 11.85], [-2.0, 1.15, 12.5], [-4.0, 2.31, 14.27], [-2.0, 1.15, 14.9], [-4.0, 0.0, 16.82], [-4.0, 2.31, 18.74], [-2.0, 1.15, 19.36], [-4.0, 2.31, 21.14], [-1.99, 1.16, 21.77], [-4.07, 6.9, 23.72], [-3.92, 2.24, 25.69], [-1.84, 1.21, 25.96], [-6.0, 5.77, 7.31], [-4.0, 4.61, 7.9], [-6.0, 3.46, 9.88], [-6.0, 5.77, 11.85], [-4.0, 4.62, 12.5], [-6.0, 5.77, 14.27], [-4.0, 4.62, 14.9], [-6.0, 3.46, 16.82], [-6.0, 5.77, 18.74], [-4.0, 4.62, 19.36], [-6.0, 5.77, 21.14], [-4.0, 4.61, 21.76], [-5.93, 3.44, 23.73], [-6.06, 5.7, 25.7], [-3.97, 4.48, 26.53], [-0.0, 2.3, 7.31], [-6.0, 1.15, 7.9], [-0.0, 0.0, 9.88], [-0.01, 2.31, 11.85], [-6.0, 1.15, 12.5], [-7.99, 2.31, 14.27], [-6.0, 1.15, 14.9], [0.0, 0.0, 16.82], [-7.99, 2.31, 18.74], [-6.0, 1.15, 19.36], [-7.99, 2.31, 21.14], [-6.0, 1.15, 21.76], [-7.93, 0.01, 23.66], [-7.96, 2.4, 25.57], [-6.03, 1.02, 26.57], [-2.0, 5.77, 7.31], [-0.01, 4.61, 7.9], [-2.0, 3.46, 9.88], [-2.0, 5.77, 11.85], [-7.99, 4.62, 12.5], [-2.0, 5.77, 14.27], [-7.99, 4.62, 14.9], [-2.0, 3.46, 16.82], [-2.0, 5.77, 18.74], [-7.99, 4.62, 19.36], [-2.0, 5.77, 21.14], [-0.0, 4.62, 21.77], [-2.06, 3.48, 23.66], [-2.03, 5.85, 25.55], [-0.15, 4.69, 26.0], [-4.96, 4.04, 48.56], [-5.06, 1.11, 48.56], [-1.01, 2.57, 47.59], [-5.01, 2.57, 47.45], [-3.12, 2.56, 46.74], [-6.89, 2.58, 46.74], [-0.88, 4.35, 45.92], [-5.15, 4.25, 45.91], [-7.01, 4.3, 45.25], [-7.01, 0.84, 44.9], [-7.39, 2.91, 44.06], [-6.63, 5.69, 44.06], [-4.62, 3.95, 43.2], [-5.39, 1.2, 43.2], [-1.01, 2.57, 42.35], [-5.01, 2.57, 41.98], [-3.15, 2.53, 41.26], [-6.87, 2.61, 41.26], [-0.87, 4.34, 40.62], [-5.15, 4.26, 40.61], [-7.01, 4.3, 39.89], [-7.01, 0.84, 39.52], [-7.39, 2.92, 38.68], [-6.62, 5.68, 38.68], [-4.62, 3.95, 37.84], [-5.39, 1.2, 37.85], [-1.01, 2.57, 37.0], [-5.01, 2.57, 36.63], [-3.15, 2.53, 35.91], [-6.87, 2.61, 35.91], [-0.87, 4.34, 35.26], [-5.15, 4.26, 35.26], [-7.01, 4.3, 34.54], [-7.01, 0.84, 34.17], [-7.39, 2.92, 33.32], [-6.62, 5.68, 33.32], [-4.62, 3.95, 32.47], [-5.41, 1.19, 32.45], [-1.0, 2.56, 31.62], [-4.97, 2.58, 31.27], [-3.11, 2.47, 30.64], [-6.86, 2.64, 30.57], [-0.98, 4.36, 29.76], [-5.12, 4.23, 29.84], [-7.07, 4.26, 29.2], [-6.82, 0.85, 28.72], [-7.34, 2.9, 27.97], [-6.63, 5.66, 28.05], [-0.96, 0.58, 48.56], [-1.06, 4.57, 48.56], [-5.01, 6.03, 47.59], [-1.01, 6.03, 47.45], [-7.12, 6.02, 46.74], [-2.9, 6.04, 46.74], [-4.87, 0.89, 45.92], [-1.15, 0.79, 45.91], [-3.01, 0.84, 45.25], [-3.01, 4.3, 44.9], [-3.39, 6.37, 44.06], [-2.63, 2.23, 44.06], [-0.62, 0.49, 43.2], [-1.4, 4.66, 43.2], [-5.01, 6.03, 42.35], [-1.01, 6.03, 41.98], [-7.14, 6.0, 41.26], [-2.87, 6.07, 41.26], [-4.87, 0.88, 40.62], [-1.15, 0.8, 40.61], [-3.01, 0.84, 39.89], [-3.01, 4.3, 39.52], [-3.4, 6.39, 38.68], [-2.62, 2.22, 38.68], [-0.62, 0.49, 37.84], [-1.4, 4.66, 37.85], [-5.01, 6.03, 37.0], [-1.01, 6.03, 36.63], [-7.14, 6.0, 35.91], [-2.87, 6.07, 35.91], [-4.87, 0.88, 35.26], [-1.15, 0.8, 35.26], [-3.01, 0.84, 34.54], [-3.01, 4.3, 34.17], [-3.4, 6.39, 33.32], [-2.62, 2.22, 33.32], [-0.63, 0.48, 32.44], [-1.4, 4.65, 32.44], [-5.02, 6.03, 31.63], [-1.03, 6.03, 31.24], [-7.16, 5.9, 30.61], [-2.91, 6.13, 30.58], [-4.87, 0.81, 29.82], [-1.07, 0.86, 29.79], [-2.95, 0.84, 29.18], [-3.2, 4.36, 28.7], [-2.79, 6.41, 27.93], [-3.22, 2.27, 28.02]], "largest_force_eV_per_A": 0.022}, "run_times": ["structure search with the learned potential PET-MAD and D3 (156 atoms): 217 s on 16 vCPUs (AMD EPYC).", "r²SCAN+rVV10 potentials and edges of a bulk crystal in our DFT code, 2 runs (5 to 12 atoms): 4 to 5 s each on 16 vCPUs (AMD EPYC).", "HSE06 band edges of a bulk crystal in our DFT code (5 atoms): 16 s on 16 vCPUs (AMD EPYC).", "HSE06 band edges of a bulk crystal in our DFT code (12 atoms): 12 s on 16 vCPUs (AMD EPYC).", "r²SCAN+rVV10 relaxation of a slab in our DFT code, 3 runs (60 to 156 atoms): 96 to 238 s each on 16 vCPUs (AMD EPYC, Intel Xeon).", "r²SCAN+rVV10 single point of a slab in our DFT code, 3 runs (60 to 156 atoms): 28 to 324 s each on 16 vCPUs (AMD EPYC, Intel Xeon)."]}